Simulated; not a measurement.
{"series": "Adsorption of compounds of Al on W(110), with half a layer of O in threefold hollows (2×1)", "what_changes": "the ligands", "about": "These values are gathered from the members' own records, and the series may have further members that aren't given here. A pair of members is compared in the methods that have both. The methods disagree on it if two put it in opposite orders, each by more than any stated margin, and it's otherwise too close to tell if one is within that margin. Signs are counted likewise. A percentage is null where the mean size is within the margin. Agreement between methods doesn't show that they're right.", "quantities": [{"quantity": "adsorption energy, in eV", "methods_and_checks": ["Plane-wave PAW DFT, with one adsorbate in a periodic slab's cell. A learned potential proposed the poses, r²SCAN+rVV10 relaxed the best, and the other functionals took its lowest structure, which they relaxed again on metals and left as it was elsewhere, so another form may be lower in them. Each value is for the lowest structure found in which the adsorbate stays whole, counted from the clean slab and the free adsorbate, and is negative for binding. A member that reacted in every start, or in effect in its lowest structure, is missing. Reactions weren't searched for and no barrier was calculated, so a member with no remark on a lower product may be only metastable too. Members can also differ in their cell, as each one's coverage shows, and unlike surfaces in their slab's thickness and in how fully they're ended."], "members": [{"member": "AlCl3", "note": "0.9 per nm²; Al bonded to the surface's O at 1.80 Å; counted from the monomer, though its vapour can be largely dimers; the search also met a lower product of a reaction, at -2.56 eV in r²SCAN+rVV10; its class is unchecked against measurements", "r²SCAN+rVV10": -1.95, "rev-vdW-DF2": -1.67, "vdW-DF2": -1.42}, {"member": "AlMe2Cl", "note": "0.9 per nm²; Al bonded to the surface's O at 1.84 Å; counted from the monomer, though its vapour can be largely dimers; the search also met a lower product of a reaction, at -2.40 eV in r²SCAN+rVV10; its class is unchecked against measurements", "r²SCAN+rVV10": -1.91, "rev-vdW-DF2": -1.66, "vdW-DF2": -1.31}, {"member": "AlMe3", "note": "0.9 per nm²; C bonded to the surface's W at 2.30 Å; counted from the monomer, though its vapour can be largely dimers; the search also met a lower product of a reaction, at -2.45 eV in r²SCAN+rVV10; its class is unchecked against measurements; its own record has a doubt", "r²SCAN+rVV10": -1.35}, {"member": "AlMe2(OiPr)", "note": "0.9 per nm²; O bonded to the surface's W at 2.11 Å; counted from the monomer, though its vapour can be largely dimers; the search also met a lower product of a reaction, at -2.86 eV in r²SCAN+rVV10; its class is unchecked against measurements", "r²SCAN+rVV10": -2.44, "rev-vdW-DF2": -2.1, "vdW-DF2": -1.86}, {"member": "AlEt3", "note": "0.9 per nm²; Al bonded to the surface's O at 1.89 Å; counted from the monomer, though its vapour can be largely dimers; the search also met a lower product of a reaction, at -2.75 eV in r²SCAN+rVV10; its class is unchecked against measurements", "r²SCAN+rVV10": -1.58, "rev-vdW-DF2": -1.31, "vdW-DF2": -1.02}], "agreement": {"margin": 0.05, "all methods": {"on_each_member's_sign": {"agree": 4, "disagree": 0}, "on_each_pair's_order": {"agree": 5, "disagree": 0, "too_close_to_tell": 1}}, "rev-vdW-DF2 against r²SCAN+rVV10": {"on_each_member's_sign": {"agree": 4, "disagree": 0}, "on_each_pair's_order": {"agree": 5, "disagree": 0, "too_close_to_tell": 1}, "mean_difference": 0.285, "mean_absolute_difference_as_percent_of_the_mean_size": 14.5, "mean_absolute_difference_in_changes_between_members_as_percent_of_their_mean_size": 10.7}, "vdW-DF2 against r²SCAN+rVV10": {"on_each_member's_sign": {"agree": 4, "disagree": 0}, "on_each_pair's_order": {"agree": 5, "disagree": 0, "too_close_to_tell": 1}, "mean_difference": 0.567, "mean_absolute_difference_as_percent_of_the_mean_size": 28.8, "mean_absolute_difference_in_changes_between_members_as_percent_of_their_mean_size": 8.8}}}]}